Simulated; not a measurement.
{"formula": "Ca2Pd2Au", "space_group": "Immm", "property": "Bader charges", "method": {"name": "r²SCAN, with Bader's analysis of the density", "program": "our DFT code", "known_error": "In our tests on over 100 crystals, our DFT code's and VASP's mean charges of an element differed by 0.01 e in the median, and by about 0.3 e at most, in perchlorates, where our DFT code's match a calculation with all the electrons."}, "notes": ["A Bader charge is not an oxidation state: in a salt it's usually smaller, and in an alloy it also counts how the atoms share the space.", "Our own script averages the atoms' charges, and gives any maximum of the density on a bond between two like atoms of a non-metal or metalloid to those atoms.", "Electrons between the atoms, as in an electride, count as an atom's unless the density has a maximum there.", "The values leave out spin–orbit coupling."], "structure": {"cell": {"a": 4.546, "b": 5.673, "c": 8.355}, "sites": [["Ca", "4i", 0, 0, 0.2984], ["Pd", "4g", 0, 0.2659, 0], ["Au", "2b", 0, 0.5, 0.5]], "relaxed_in": "r²SCAN", "starting_structure": "a guess, made by putting other elements into another crystal's structure, and relaxing or resizing it with learned potentials"}, "values": {"mean_charges_e": {"Ca": 1.39, "Pd": -0.92, "Au": -0.93}, "mean_basin_volumes_Å3": {"Ca": 14.1, "Pd": 25.4, "Au": 28.7}}, "ground_state": {"method": "r²SCAN", "program": "our DFT code", "energy_above_hull_meV_per_atom": 7, "magnetic_order": "none"}, "run_times": {"this_property": ["Our DFT code, r²SCAN single point with Bader charges (5 atoms, 864 k-points): 17 s on 4 vCPUs (AMD EPYC)."]}}